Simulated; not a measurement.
{"subject": "A substitution in water: the Ge–Cl bond of Ge(OH)₃–Cl, attacked in water by HCl, with 3 further water molecules", "context": "The molecule can be a dissolved product of etching. The etchant is met in hydrochloric acid and the SC-2 clean. Clusters and etchants are crossed systematically, so this needn't be a workable etch, and one step's rate isn't a film's etch rate.", "cluster_smiles": "[OH][Ge:1]([OH])([OH])[Cl:2]", "etchant_smiles": "[ClH:3]", "numbered_atoms": "1 is the centre, 2 leaves it, and 3 or an atom like it attacks. Protons on N, O, S and halogens are free to move, so the names are of the starting forms.", "total_charge": 0, "method": {"search": "A learned potential (OrbMol-v2), with a correction for the solvent that we fitted to DFT, searched at random for the complexes, intermediates and saddles, with protons passing directly or by way of the other molecules. It kept only paths on which the named etchant breaks the named bond, though a water may bind the centre too, and which leave the cluster's other bonds whole. So an attack by another of the molecules, on another bond or on a capping group may be faster. Most of that search ran on a quicker network that we taught to copy the potential, which then refined the lowest. All structures are closed shells, so no path by way of radicals, or of the solid's own electrons and holes, was searched.", "structures_and_vibrations": "B3LYP-D4 in PySCF, in a C-PCM continuum of water with SMD's radii (but at least 2 Å for metals), then converged the lowest candidates, followed each saddle downhill to both its ends by relaxations in short steps, and gave the vibrations, by differences of its forces. Its basis is def2-SVP on H to F, and def2-TZVP on heavier atoms without the main groups' f functions, with diffuse functions on N, chalcogens and halogens. Every structure, vibration and energy here is from DFT or beyond. ", "energies": "Final energies are single points by PySCF, in the def2-TZVPD basis with density fitting, in SMD's continuum of water at 25 °C, with SMD18's radii for Br and I and at least 2 Å for each metal. Elements past Kr have def2's scalar-relativistic core potentials, and there is no other relativity, no spin–orbit coupling and no counterpoise correction. The second continuum is C-PCM, with 1.2 times the van der Waals radii (1.32 Å for H, and at least 2.4 Å for metals) and no surface tensions. The values in a vacuum are on the same structures. There most ions with two or more negative charges don't bind their last electrons, which only the basis holds in.", "charges_and_bond_orders": "Charges, Wiberg's bond orders (both in intrinsic atomic orbitals) and frontier levels are ωB97M-V's in SMD. Atoms are numbered by their lines in that point's own structure, and angles are in degrees.", "free_energies": "A free energy adds to each method's energy the zero-point and thermal terms of a rigid rotor and harmonic oscillator, with Grimme's free-rotor entropy for soft modes, at 1 mol/L. Each state is the lowest arrangement that was found for it, with no symmetry number or entropy of conformers, so values are for one bond. Changes of conformer and of hydrogen bonds, the moves of protons away from an intermediate's centre or within the reactants' and products' complexes, and a metal's uptake of water are all taken to be fast.", "barriers_and_rates": "The barrier is the largest rise in free energy along the path, from the separate reactants, their complex, or any intermediate that is reached before that rise's top. B3LYP-D4, with estimated thermal terms, judges which minima off the path are so reached. But where such a minimum seemed deep enough to raise the barrier, and its way in lay within about 30 kJ/mol of that top, ωB97M-V at 25 °C settles it for all methods. Every method's barrier is along the path that is lowest by ωB97M-V, which needn't be its own lowest. Rates are Eyring's, with no tunnelling or recrossing. The continuum is that of pure water at 25 °C at every temperature, which is a rough stand-in for a hot or concentrated bath, and its own entropy is counted in the energy. Bringing molecules together costs a gas's entropy here, so a barrier from the separate reactants probably grows too fast with temperature, by roughly 15 kJ/mol in 100 K, and these rates give no reliable activation energy."}, "known_errors": "These calculations missed their check against measurements, in every method. On 31 measured rates of molecules in water, ωB97M-V's barriers are 13 kJ/mol (17%) off on average, which is over a hundredfold in rate. It orders 49 of 53 clearly different pairs of molecules' rates rightly, but its differences are about as far off as the measured ones are large. Against 19 etch rates of Si, Ge and their compounds, each taken as one site's barrier, it's 27 kJ/mol (30%) off, and orders only 16 of 21 clear pairs rightly, so it doesn't predict selectivities. Its 22 activation energies are 30 kJ/mol (51%) too low on average. No molecule tested an oxidation, fluoride's attack on Si, or any bond of Si or Ge but Si–O, and nothing tested HfO₂, ZrO₂, a low-k film or any III–V compound but AlN. In our own tests, three new searches in place of the one, with an earlier and less thorough way of following them up, moved 102 barriers by 4 kJ/mol (6%) on average, 13 of them by over 10, and by at most 26. Converging and vibrating the structures again in a triple-zeta basis on every atom moved 21 smaller cases' barriers by 1.2 kJ/mol (1.4%) on average, and by at most 4. The forces leave out the grid's response. Adding it, on a finer grid, moved 34 structures' free energies by 0.3 kJ/mol on average (0.4% of a typical barrier), and by at most 3.", "separate_reactants": {"about": "The zero of every level is the cluster alone at 1 mol/L, and the etchant together with its waters at 1 mol/L, each in the continuum. That leaves out the coming together of Cl⁻ and H₃O⁺ from a dilute bath, whose free energy is +22 kJ/mol by ωB97M-V at 1 mol/L, from three waters round each.", "cluster": {"centre": "Ge2", "centre's_charge": 1.64, "centre's_neighbours": [{"atoms": "Ge2–Cl5", "group": "Cl, which leaves", "length_ang": 2.171, "bond_order": 0.84, "charge": -0.35, "hydrogen_bonds_accepted": 0}, {"atoms": "Ge2–O1", "group": "OH", "length_ang": 1.762, "bond_order": 0.8, "charge": -0.85, "hydrogen_bonds_accepted": 0, "angle_from_the_leaving_atom": 112}, {"atoms": "Ge2–O3", "group": "OH", "length_ang": 1.767, "bond_order": 0.79, "charge": -0.86, "hydrogen_bonds_accepted": 0, "angle_from_the_leaving_atom": 110}, {"atoms": "Ge2–O4", "group": "OH", "length_ang": 1.772, "bond_order": 0.78, "charge": -0.86, "hydrogen_bonds_accepted": 0, "angle_from_the_leaving_atom": 109}], "highest_filled_eV": -11.541, "lowest_empty_eV": 0.35}, "etchant_with_its_waters": {"molecules": "Cl⁻ + H₃O⁺ + 2 H₂O", "highest_filled_eV": -9.665}}, "mechanism": "associative: the centre takes a new group, and the bond breaks afterwards", "lowest_path_found": [{"point": "the reactants' complex", "molecules": "GeH₃O₃Cl + Cl⁻ + H₃O⁺ + 2 H₂O", "free_energy_at_25_C_kJ_per_mol": {"ωB97M-V": 14.2, "PBE0-D3(BJ)": 10.4, "r²SCAN-D4": 11.8, "LC-ωPBE-D3(BJ)": 16.1, "ωB97M-V in C-PCM": 20.4}, "energy_without_thermal_terms_by_ωB97M-V_kJ_per_mol": -49.6, "centre": "Ge2", "centre's_charge": 1.62, "centre's_neighbours": [{"atoms": "Ge2–Cl5", "group": "Cl, which leaves", "length_ang": 2.151, "bond_order": 0.89, "charge": -0.32, "hydrogen_bonds_accepted": 0}, {"atoms": "Ge2–O1", "group": "OH", "length_ang": 1.796, "bond_order": 0.71, "charge": -0.82, "hydrogen_bonds_accepted": 1, "angle_from_the_leaving_atom": 109}, {"atoms": "Ge2–O3", "group": "OH", "length_ang": 1.763, "bond_order": 0.81, "charge": -0.87, "hydrogen_bonds_accepted": 0, "angle_from_the_leaving_atom": 106}, {"atoms": "Ge2–O4", "group": "OH", "length_ang": 1.76, "bond_order": 0.82, "charge": -0.87, "hydrogen_bonds_accepted": 0, "angle_from_the_leaving_atom": 107}]}, {"point": "saddle 1", "what": "Between the two ends of its descents, Ge2–Cl6 forms.", "unstable_mode_per_cm": "54i", "that_mode_mostly_changes": ["Ge2–Cl6"], "free_energy_at_25_C_kJ_per_mol": {"ωB97M-V": 19.4, "PBE0-D3(BJ)": 21.1, "r²SCAN-D4": 19.4, "LC-ωPBE-D3(BJ)": 24.7, "ωB97M-V in C-PCM": 18.7}, "energy_without_thermal_terms_by_ωB97M-V_kJ_per_mol": -45.0, "note": "By ωB97M-V, with the thermal terms, it lies under a neighbouring minimum, and so is no barrier from that side.", "centre": "Ge2", "centre's_charge": 1.54, "centre's_neighbours": [{"atoms": "Ge2–Cl5", "group": "Cl, which leaves", "length_ang": 2.197, "bond_order": 0.79, "charge": -0.39, "hydrogen_bonds_accepted": 0}, {"atoms": "Ge2–O1", "group": "OH", "length_ang": 1.803, "bond_order": 0.71, "charge": -0.82, "hydrogen_bonds_accepted": 1, "angle_from_the_leaving_atom": 97}, {"atoms": "Ge2–O3", "group": "OH", "length_ang": 1.779, "bond_order": 0.79, "charge": -0.85, "hydrogen_bonds_accepted": 0, "angle_from_the_leaving_atom": 99}, {"atoms": "Ge2–O4", "group": "OH", "length_ang": 1.793, "bond_order": 0.74, "charge": -0.83, "hydrogen_bonds_accepted": 1, "angle_from_the_leaving_atom": 97}, {"atoms": "Ge2–Cl6", "group": "Cl", "length_ang": 2.754, "bond_order": 0.28, "charge": -0.67, "hydrogen_bonds_accepted": 1, "angle_from_the_leaving_atom": 178}]}, {"point": "intermediate 1", "what": "an adduct", "molecules": "GeH₃O₃Cl₂⁻ + H₃O⁺ + 2 H₂O", "free_energy_at_25_C_kJ_per_mol": {"ωB97M-V": 25.1, "PBE0-D3(BJ)": 23.7, "r²SCAN-D4": 20.2, "LC-ωPBE-D3(BJ)": 30.2, "ωB97M-V in C-PCM": 19.4}, "energy_without_thermal_terms_by_ωB97M-V_kJ_per_mol": -39.4, "centre": "Ge2", "centre's_charge": 1.47, "centre's_neighbours": [{"atoms": "Ge2–Cl5", "group": "Cl, which leaves", "length_ang": 2.415, "bond_order": 0.55, "charge": -0.54, "hydrogen_bonds_accepted": 0}, {"atoms": "Ge2–O1", "group": "OH", "length_ang": 1.869, "bond_order": 0.58, "charge": -0.83, "hydrogen_bonds_accepted": 1, "angle_from_the_leaving_atom": 176}, {"atoms": "Ge2–O3", "group": "OH", "length_ang": 1.811, "bond_order": 0.71, "charge": -0.83, "hydrogen_bonds_accepted": 1, "angle_from_the_leaving_atom": 88}, {"atoms": "Ge2–O4", "group": "OH", "length_ang": 1.806, "bond_order": 0.72, "charge": -0.83, "hydrogen_bonds_accepted": 1, "angle_from_the_leaving_atom": 88}, {"atoms": "Ge2–Cl6", "group": "Cl", "length_ang": 2.212, "bond_order": 0.79, "charge": -0.38, "hydrogen_bonds_accepted": 0, "angle_from_the_leaving_atom": 91}]}, {"point": "saddle 2", "what": "Between the two ends of its descents, Ge2–Cl5 breaks.", "unstable_mode_per_cm": "59i", "that_mode_mostly_changes": ["Ge2–Cl5"], "free_energy_at_25_C_kJ_per_mol": {"ωB97M-V": 19.7, "PBE0-D3(BJ)": 21.2, "r²SCAN-D4": 19.7, "LC-ωPBE-D3(BJ)": 24.8, "ωB97M-V in C-PCM": 19.0}, "energy_without_thermal_terms_by_ωB97M-V_kJ_per_mol": -45.8, "note": "By ωB97M-V, with the thermal terms, it lies under a neighbouring minimum, and so is no barrier from that side.", "centre": "Ge2", "centre's_charge": 1.54, "centre's_neighbours": [{"atoms": "Ge2–Cl5", "group": "Cl, which leaves", "length_ang": 2.779, "bond_order": 0.26, "charge": -0.68, "hydrogen_bonds_accepted": 1}, {"atoms": "Ge2–O1", "group": "OH", "length_ang": 1.792, "bond_order": 0.74, "charge": -0.83, "hydrogen_bonds_accepted": 1, "angle_from_the_leaving_atom": 82}, {"atoms": "Ge2–O3", "group": "OH", "length_ang": 1.802, "bond_order": 0.71, "charge": -0.82, "hydrogen_bonds_accepted": 1, "angle_from_the_leaving_atom": 82}, {"atoms": "Ge2–O4", "group": "OH", "length_ang": 1.778, "bond_order": 0.79, "charge": -0.85, "hydrogen_bonds_accepted": 0, "angle_from_the_leaving_atom": 83}, {"atoms": "Ge2–Cl6", "group": "Cl", "length_ang": 2.194, "bond_order": 0.8, "charge": -0.39, "hydrogen_bonds_accepted": 0, "angle_from_the_leaving_atom": 178}]}, {"point": "the products' complex", "molecules": "GeH₃O₃Cl + Cl⁻ + H₃O⁺ + 2 H₂O", "free_energy_at_25_C_kJ_per_mol": {"ωB97M-V": 13.3, "PBE0-D3(BJ)": 10.0, "r²SCAN-D4": 10.8, "LC-ωPBE-D3(BJ)": 15.5, "ωB97M-V in C-PCM": 18.6}, "energy_without_thermal_terms_by_ωB97M-V_kJ_per_mol": -49.6, "centre": "Ge2", "centre's_charge": 1.62, "centre's_neighbours": [{"atoms": "Ge2–Cl5", "group": "Cl, which leaves", "length_ang": 4.198, "bond_order": 0, "charge": -0.74, "hydrogen_bonds_accepted": 3}, {"atoms": "Ge2–O1", "group": "OH", "length_ang": 1.765, "bond_order": 0.81, "charge": -0.87, "hydrogen_bonds_accepted": 0}, {"atoms": "Ge2–O3", "group": "OH", "length_ang": 1.759, "bond_order": 0.82, "charge": -0.87, "hydrogen_bonds_accepted": 0}, {"atoms": "Ge2–O4", "group": "OH", "length_ang": 1.796, "bond_order": 0.71, "charge": -0.82, "hydrogen_bonds_accepted": 1}, {"atoms": "Ge2–Cl6", "group": "Cl", "length_ang": 2.152, "bond_order": 0.89, "charge": -0.32, "hydrogen_bonds_accepted": 0}]}], "barrier": {"at_25_C_kJ_per_mol": {"ωB97M-V": 25.1, "PBE0-D3(BJ)": 23.7, "r²SCAN-D4": 20.2, "LC-ωPBE-D3(BJ)": 30.2, "ωB97M-V in C-PCM": 20.4}, "range_over_the_methods_kJ_per_mol": 10.0, "that_range_as_percent_of_ωB97M-V's_barrier": 40, "by_ωB97M-V_it_runs": "from the separate reactants to intermediate 1", "its_parts_by_ωB97M-V_kJ_per_mol": {"energy_in_a_vacuum": -123.0, "the_continuum": 83.6, "zero_point_energy": 12.6, "thermal_enthalpy": 0.6, "minus_T_times_entropy": 51.4}, "the_same_rise_by_the_structures'_B3LYP-D4_kJ_per_mol": 19.6}, "rates": [{"celsius": 25, "barrier_by_ωB97M-V_kJ_per_mol": 25.1, "log10_of_the_rate_per_second_with_1_mol_per_L_of_etchant_with_its_parts_together": {"ωB97M-V": 8.4, "PBE0-D3(BJ)": 8.6, "r²SCAN-D4": 9.3, "LC-ωPBE-D3(BJ)": 7.5, "ωB97M-V in C-PCM": 9.2}}, {"celsius": 80, "barrier_by_ωB97M-V_kJ_per_mol": 35.1, "log10_of_the_rate_per_second_with_1_mol_per_L_of_etchant_with_its_parts_together": {"ωB97M-V": 7.7, "PBE0-D3(BJ)": 7.9, "r²SCAN-D4": 8.4, "LC-ωPBE-D3(BJ)": 6.9, "ωB97M-V in C-PCM": 8.4}}], "other_minima": [{"point": "intermediate 2", "what": "an adduct", "molecules": "GeH₄O₃Cl₂ + 3 H₂O", "free_energy_at_25_C_kJ_per_mol": {"ωB97M-V": 8.6, "PBE0-D3(BJ)": 13.3, "r²SCAN-D4": 11.5, "LC-ωPBE-D3(BJ)": 13.8, "ωB97M-V in C-PCM": 1.3}, "energy_without_thermal_terms_by_ωB97M-V_kJ_per_mol": -45.4, "centre": "Ge2", "centre's_charge": 1.45, "centre's_neighbours": [{"atoms": "Ge2–Cl5", "group": "Cl, which leaves", "length_ang": 2.333, "bond_order": 0.63, "charge": -0.49, "hydrogen_bonds_accepted": 0}, {"atoms": "Ge2–O1", "group": "OH₂", "length_ang": 1.974, "bond_order": 0.44, "charge": -0.7, "hydrogen_bonds_accepted": 0, "angle_from_the_leaving_atom": 177}, {"atoms": "Ge2–O3", "group": "OH", "length_ang": 1.803, "bond_order": 0.72, "charge": -0.83, "hydrogen_bonds_accepted": 1, "angle_from_the_leaving_atom": 92}, {"atoms": "Ge2–O4", "group": "OH", "length_ang": 1.789, "bond_order": 0.76, "charge": -0.86, "hydrogen_bonds_accepted": 0, "angle_from_the_leaving_atom": 93}, {"atoms": "Ge2–Cl6", "group": "Cl", "length_ang": 2.195, "bond_order": 0.81, "charge": -0.36, "hydrogen_bonds_accepted": 0, "angle_from_the_leaving_atom": 94}]}], "other_saddles_or_held_points": {"about": "These are the structures' own B3LYP-D4 energies, with no thermal terms, above the reactants' complex. None is on the paths above.", "list": [{"between": ["intermediate 2", "intermediate 1"], "is_a_saddle": true, "energy_kJ_per_mol": 19.1, "changing_bonds_ang": ["O–H 1.17", "O–H 1.25"]}, {"between": ["the reactants' complex", "intermediate 2"], "is_a_saddle": true, "energy_kJ_per_mol": 37.5, "changing_bonds_ang": ["Ge–Cl 2.84", "O–H 1.43", "O–H 1.06"]}, {"between": ["the products' complex", "intermediate 2"], "is_a_saddle": true, "energy_kJ_per_mol": 38.7, "changing_bonds_ang": ["O–H 1.44", "Ge–Cl 2.85", "O–H 1.06"]}]}, "starts_in_the_search": 11942, "series": ["Ge(OH)₃ bound to a bridge or a halogen, in which what changes is the group that leaves", "Ge(OH)₃–Cl with each etchant"], "structures_ang": {"the separate cluster": ["O 0.590 1.147 -1.328", "Ge 0.147 0.067 -0.007", "O 0.781 -1.487 -0.559", "O -1.613 0.130 0.190", "Cl 1.104 0.650 1.852", "H 0.267 2.055 -1.202", "H 0.659 -2.202 0.088", "H -1.935 -0.360 0.966"], "the reactants' complex": ["O 1.207 1.280 -1.228", "Ge -0.294 0.716 -2.039", "O -1.736 1.179 -1.136", "O -0.076 -1.005 -2.331", "Cl -0.458 1.672 -3.958", "Cl -2.363 -0.549 1.372", "O 0.042 -2.095 0.182", "O 0.158 0.757 2.670", "O 1.679 -0.218 0.891", "H 1.185 2.223 -0.991", "H -1.900 0.613 -0.334", "H -0.028 -1.509 -1.478", "H -0.715 0.427 2.338", "H 0.131 -3.031 0.424", "H -0.790 -1.764 0.609", "H 0.098 1.726 2.634", "H 1.118 0.228 1.647", "H 1.142 -1.045 0.634", "H 1.601 0.395 0.094"], "saddle 1": ["O 1.574 0.072 1.005", "Ge 1.593 -0.759 -0.595", "O 3.056 -0.611 -1.595", "O 0.014 -1.070 -1.384", "Cl 1.916 -2.797 0.158", "Cl 1.113 1.797 -1.500", "O -1.879 -1.755 0.519", "O -1.385 2.254 0.440", "O -0.943 0.183 1.874", "H 1.693 1.029 0.864", "H 3.067 0.261 -2.028", "H -0.291 -0.249 -1.812", "H -2.791 -1.624 0.213", "H -1.307 -1.614 -0.273", "H -1.394 -0.611 1.381", "H -0.667 2.185 -0.231", "H -2.212 2.206 -0.066", "H 0.039 0.075 1.693", "H -1.196 1.028 1.335"], "intermediate 1": ["O -0.688 1.334 -0.702", "Ge 0.005 -0.063 -1.733", "O 1.672 0.199 -1.075", "O -1.213 -1.159 -0.973", "Cl 0.860 -1.981 -2.927", "Cl -0.489 0.934 -3.644", "O -0.479 0.996 1.791", "O 1.998 0.330 1.645", "O -1.738 -1.242 1.714", "H -0.321 2.194 -0.959", "H 2.296 -0.425 -1.482", "H -1.115 -2.058 -1.329", "H -2.693 -1.177 1.871", "H 0.514 0.755 1.869", "H -0.590 1.207 0.775", "H 1.985 0.287 0.656", "H 2.629 1.032 1.868", "H -1.002 0.124 1.905", "H -1.632 -1.288 0.731"], "saddle 2": ["O -1.042 -0.501 -1.336", "Ge -0.381 -1.767 -0.254", "O 0.452 -1.228 1.251", "O 0.097 -3.332 -0.950", "Cl 2.008 -0.922 -1.394", "Cl -2.280 -2.362 0.668", "O 1.956 1.941 0.017", "O 0.019 1.376 1.588", "O -2.019 1.653 0.097", "H -1.821 0.887 -0.494", "H 1.409 -1.163 1.073", "H 0.946 -3.232 -1.416", "H -2.867 1.444 0.520", "H 2.029 1.107 -0.502", "H -0.313 -0.136 -1.871", "H 0.793 1.688 0.978", "H 0.126 0.377 1.611", "H 1.741 2.628 -0.635", "H -0.852 1.539 1.048"], "the products' complex": ["O -1.118 0.474 -2.244", "Ge 0.384 -0.444 -2.121", "O 1.747 0.408 -1.407", "O 0.169 -1.930 -1.136", "Cl 1.090 2.489 0.799", "Cl 0.931 -0.990 -4.129", "O -0.663 -1.176 1.261", "O 1.399 -0.200 2.357", "O -1.634 1.066 0.407", "H -1.440 0.734 -1.344", "H 1.489 1.088 -0.728", "H -0.459 -2.564 -1.525", "H -0.344 -1.581 0.396", "H 0.186 -0.835 1.762", "H 1.389 0.711 1.969", "H 1.320 -0.076 3.316", "H -1.158 -0.328 0.983", "H -2.420 1.487 0.790", "H -0.867 1.667 0.595"], "intermediate 2": ["O -1.142 0.461 -0.240", "Ge -0.342 -1.021 -1.270", "O 1.274 -0.430 -0.733", "O -1.389 -2.065 -0.262", "Cl 0.594 -2.840 -2.392", "Cl -1.147 -0.115 -3.100", "O -0.900 0.239 2.333", "O 1.715 -0.385 2.012", "O -0.172 2.847 -0.761", "H -0.771 1.373 -0.457", "H 1.981 -0.957 -1.141", "H -1.262 -3.000 -0.494", "H -0.700 3.323 -1.423", "H 0.061 -0.007 2.361", "H -1.089 0.351 0.772", "H 1.635 -0.376 1.030", "H 2.316 0.345 2.224", "H -1.376 -0.525 2.694", "H 0.714 2.781 -1.153"]}, "run_times": ["search by a learned potential (OrbMol-v2) plus a model of solvation, 2 runs (11 to 19 atoms): 124 to 1,162 s each on 16 vCPUs (AMD EPYC).", "convergence of saddles, with the descents to their ends, by B3LYP-D4 in C-PCM water, in PySCF, 5 runs (19 atoms): 280 to 741 s each on 8 vCPUs (AMD EPYC, Intel Xeon).", "relaxation of the lowest candidates by B3LYP-D4 in C-PCM water, in PySCF, 4 runs (19 atoms): 256 to 839 s each on 8 vCPUs (AMD EPYC).", "vibrations by B3LYP-D4 in C-PCM water, in PySCF, 6 runs (19 atoms): 391 to 656 s each on 16 vCPUs (AMD EPYC, Intel Xeon).", "def2-TZVPD single points in PySCF, in four functionals in SMD water, and in ωB97M-V also in C-PCM and a vacuum, 13 runs (2 to 19 atoms): 9 to 746 s each on 4 vCPUs (AMD EPYC, Intel Xeon).", "search by a learned potential (OrbMol-v2) plus a model of solvation, 2 runs (2 to 8 atoms): 9 to 186 s each on 4 vCPUs (AMD EPYC).", "relaxation of the lowest candidates by B3LYP-D4 in C-PCM water, in PySCF, 3 runs (2 to 11 atoms): 16 to 324 s each on 4 vCPUs (AMD EPYC).", "vibrations by B3LYP-D4 in C-PCM water, in PySCF, 3 runs (2 to 11 atoms): 7 to 170 s each on 4 vCPUs (AMD EPYC)."]}